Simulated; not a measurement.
{"series": "The (112) films of NbAs (TaAs type) whose faces are the two unlike sides of one cut, with the upper ending in Nb", "what_changes": "the thickness", "about": "These values are gathered from the members' own records, and the series may have further members that aren't given here. A pair of members is compared in the methods that have both. The methods disagree on it if two put it in opposite orders, each by more than any stated margin, and it's otherwise too close to tell if one is within that margin. Signs are counted likewise. A percentage is null where the mean size is within the margin. Agreement between methods doesn't show that they're right.", "quantities": [{"quantity": "the ballistic conductance per area along [1-10], in 1/(fΩ m²)", "methods_and_checks": [{"for": ["0.45 nm, of Nb4As4"], "about": "Plane-wave DFT in VASP, for perfect, free-standing cuts through the crystal, relaxed in r²SCAN in their shortest repeat, and scaled to each other method's lattice. PBEsol+SOC has spin–orbit coupling. Sizes are nominal. The ballistic conductance counts the open channels at 300 K, and isn't a resistivity. It hasn't been checked against measurements."}, {"for": ["0.68 nm, of Nb6As6", "1.13 nm, of Nb10As10", "1.81 nm, of Nb16As16", "2.94 nm, of Nb26As26"], "about": "Plane-wave DFT in VASP, for perfect, free-standing cuts through the crystal, relaxed in r²SCAN in their shortest repeat, and scaled to each other method's lattice. Sizes are nominal. The ballistic conductance counts the open channels at 300 K, and isn't a resistivity. It hasn't been checked against measurements."}], "members": [{"member": "0.45 nm, of Nb4As4", "note": "In r²SCAN, PBEsol, RPBE and PBEsol+SOC it has a gap, so only thermal carriers conduct, and their number is very unsure, as these functionals usually underestimate gaps. The work function is then counted from within that gap.", "r²SCAN": 0.0047, "PBEsol": 0.0336, "RPBE": 0.0216, "PBEsol+SOC": 0.0358}, {"member": "0.68 nm, of Nb6As6", "note": "It has moments in r²SCAN, unlike the bulk in these runs. r²SCAN tends to overestimate a metal's moments, so they may be too large or spurious. The methods differ by over half on the largest moment, which is part of their spread. In r²SCAN it has a gap, so only thermal carriers conduct, and their number is very unsure, as these functionals usually underestimate gaps. The work function is then counted from within that gap. In RPBE the conductance changes by over half within 0.1 eV of the chemical potential, so a small error in the levels would move it much.", "r²SCAN": 0.0263, "PBEsol": 0.409, "RPBE": 0.0951}, {"member": "1.13 nm, of Nb10As10", "note": "It has moments in r²SCAN, unlike the bulk in these runs. r²SCAN tends to overestimate a metal's moments, so they may be too large or spurious. The methods differ by over half on the largest moment, which is part of their spread. In r²SCAN the conductance changes by over half within 0.1 eV of the chemical potential, so a small error in the levels would move it much.", "r²SCAN": 0.0486, "PBEsol": 0.245, "RPBE": 0.133}, {"member": "1.81 nm, of Nb16As16", "note": "It has moments in r²SCAN, unlike the bulk in these runs. r²SCAN tends to overestimate a metal's moments, so they may be too large or spurious. The methods differ by over half on the largest moment, which is part of their spread. In r²SCAN two starts ended in different states of the spins, and this is the lowest that we found. In r²SCAN the conductance changes by over half within 0.1 eV of the chemical potential, so a small error in the levels would move it much.", "r²SCAN": 0.0399, "PBEsol": 0.148, "RPBE": 0.104}, {"member": "2.94 nm, of Nb26As26", "note": "It has moments in r²SCAN, unlike the bulk in these runs. r²SCAN tends to overestimate a metal's moments, so they may be too large or spurious. The methods differ by over half on the largest moment, which is part of their spread.", "PBEsol": 0.103, "RPBE": 0.0815}], "agreement": {"margin": 0.002, "all methods": {"on_each_member's_sign": {"agree": 5, "disagree": 0}, "on_each_pair's_order": {"agree": 8, "disagree": 2}}, "RPBE against PBEsol": {"on_each_member's_sign": {"agree": 5, "disagree": 0}, "on_each_pair's_order": {"agree": 8, "disagree": 2}, "mean_difference": -0.101, "mean_absolute_difference_as_percent_of_the_mean_size": 53.6, "mean_absolute_difference_in_changes_between_members_as_percent_of_their_mean_size": 77.8}, "r²SCAN against PBEsol": {"on_each_member's_sign": {"agree": 4, "disagree": 0}, "on_each_pair's_order": {"agree": 4, "disagree": 2}, "mean_difference": -0.179, "mean_absolute_difference_as_percent_of_the_mean_size": 85.7, "mean_absolute_difference_in_changes_between_members_as_percent_of_their_mean_size": 94.0}}}, {"quantity": "the ballistic conductance per area along [11-1], in 1/(fΩ m²)", "methods_and_checks": [{"for": ["0.45 nm, of Nb4As4"], "about": "Plane-wave DFT in VASP, for perfect, free-standing cuts through the crystal, relaxed in r²SCAN in their shortest repeat, and scaled to each other method's lattice. PBEsol+SOC has spin–orbit coupling. Sizes are nominal. The ballistic conductance counts the open channels at 300 K, and isn't a resistivity. It hasn't been checked against measurements."}, {"for": ["0.68 nm, of Nb6As6", "1.13 nm, of Nb10As10", "1.81 nm, of Nb16As16", "2.94 nm, of Nb26As26"], "about": "Plane-wave DFT in VASP, for perfect, free-standing cuts through the crystal, relaxed in r²SCAN in their shortest repeat, and scaled to each other method's lattice. Sizes are nominal. The ballistic conductance counts the open channels at 300 K, and isn't a resistivity. It hasn't been checked against measurements."}], "members": [{"member": "0.45 nm, of Nb4As4", "note": "In r²SCAN, PBEsol, RPBE and PBEsol+SOC it has a gap, so only thermal carriers conduct, and their number is very unsure, as these functionals usually underestimate gaps. The work function is then counted from within that gap.", "r²SCAN": 0.0056, "PBEsol": 0.0347, "RPBE": 0.023, "PBEsol+SOC": 0.0365}, {"member": "0.68 nm, of Nb6As6", "note": "It has moments in r²SCAN, unlike the bulk in these runs. r²SCAN tends to overestimate a metal's moments, so they may be too large or spurious. The methods differ by over half on the largest moment, which is part of their spread. In r²SCAN it has a gap, so only thermal carriers conduct, and their number is very unsure, as these functionals usually underestimate gaps. The work function is then counted from within that gap. In RPBE the conductance changes by over half within 0.1 eV of the chemical potential, so a small error in the levels would move it much.", "r²SCAN": 0.043, "PBEsol": 0.42, "RPBE": 0.133}, {"member": "1.13 nm, of Nb10As10", "note": "It has moments in r²SCAN, unlike the bulk in these runs. r²SCAN tends to overestimate a metal's moments, so they may be too large or spurious. The methods differ by over half on the largest moment, which is part of their spread. In r²SCAN the conductance changes by over half within 0.1 eV of the chemical potential, so a small error in the levels would move it much.", "r²SCAN": 0.0725, "PBEsol": 0.195, "RPBE": 0.225}, {"member": "1.81 nm, of Nb16As16", "note": "It has moments in r²SCAN, unlike the bulk in these runs. r²SCAN tends to overestimate a metal's moments, so they may be too large or spurious. The methods differ by over half on the largest moment, which is part of their spread. In r²SCAN two starts ended in different states of the spins, and this is the lowest that we found. In r²SCAN the conductance changes by over half within 0.1 eV of the chemical potential, so a small error in the levels would move it much.", "r²SCAN": 0.0509, "PBEsol": 0.134, "RPBE": 0.16}, {"member": "2.94 nm, of Nb26As26", "note": "It has moments in r²SCAN, unlike the bulk in these runs. r²SCAN tends to overestimate a metal's moments, so they may be too large or spurious. The methods differ by over half on the largest moment, which is part of their spread.", "PBEsol": 0.0937, "RPBE": 0.103}], "agreement": {"margin": 0.0009, "all methods": {"on_each_member's_sign": {"agree": 5, "disagree": 0}, "on_each_pair's_order": {"agree": 8, "disagree": 2}}, "RPBE against PBEsol": {"on_each_member's_sign": {"agree": 5, "disagree": 0}, "on_each_pair's_order": {"agree": 8, "disagree": 2}, "mean_difference": -0.0467, "mean_absolute_difference_as_percent_of_the_mean_size": 41.5, "mean_absolute_difference_in_changes_between_members_as_percent_of_their_mean_size": 77.0}, "r²SCAN against PBEsol": {"on_each_member's_sign": {"agree": 4, "disagree": 0}, "on_each_pair's_order": {"agree": 4, "disagree": 2}, "mean_difference": -0.153, "mean_absolute_difference_as_percent_of_the_mean_size": 78.1, "mean_absolute_difference_in_changes_between_members_as_percent_of_their_mean_size": 89.0}}}, {"quantity": "the excess energy over the bulk and any surplus element, for the nominal surface, as a mean of both faces, in J/m²", "methods_and_checks": [{"for": ["0.45 nm, of Nb4As4"], "about": "Plane-wave DFT in VASP, for perfect, free-standing cuts through the crystal, relaxed in r²SCAN in their shortest repeat, and scaled to each other method's lattice. PBEsol+SOC has spin–orbit coupling. Sizes are nominal. The ballistic conductance counts the open channels at 300 K, and isn't a resistivity. It hasn't been checked against measurements."}, {"for": ["0.68 nm, of Nb6As6", "1.13 nm, of Nb10As10", "1.81 nm, of Nb16As16", "2.94 nm, of Nb26As26"], "about": "Plane-wave DFT in VASP, for perfect, free-standing cuts through the crystal, relaxed in r²SCAN in their shortest repeat, and scaled to each other method's lattice. Sizes are nominal. The ballistic conductance counts the open channels at 300 K, and isn't a resistivity. It hasn't been checked against measurements."}], "members": [{"member": "0.45 nm, of Nb4As4", "note": "In r²SCAN, PBEsol, RPBE and PBEsol+SOC it has a gap, so only thermal carriers conduct, and their number is very unsure, as these functionals usually underestimate gaps. The work function is then counted from within that gap.", "r²SCAN": 1.45, "PBEsol": 1.68, "RPBE": 1.19}, {"member": "0.68 nm, of Nb6As6", "note": "It has moments in r²SCAN, unlike the bulk in these runs. r²SCAN tends to overestimate a metal's moments, so they may be too large or spurious. The methods differ by over half on the largest moment, which is part of their spread. In r²SCAN it has a gap, so only thermal carriers conduct, and their number is very unsure, as these functionals usually underestimate gaps. The work function is then counted from within that gap. In RPBE the conductance changes by over half within 0.1 eV of the chemical potential, so a small error in the levels would move it much.", "r²SCAN": 1.83, "PBEsol": 2.09, "RPBE": 1.58}, {"member": "1.13 nm, of Nb10As10", "note": "It has moments in r²SCAN, unlike the bulk in these runs. r²SCAN tends to overestimate a metal's moments, so they may be too large or spurious. The methods differ by over half on the largest moment, which is part of their spread. In r²SCAN the conductance changes by over half within 0.1 eV of the chemical potential, so a small error in the levels would move it much.", "r²SCAN": 1.83, "PBEsol": 2.06, "RPBE": 1.58}, {"member": "1.81 nm, of Nb16As16", "note": "It has moments in r²SCAN, unlike the bulk in these runs. r²SCAN tends to overestimate a metal's moments, so they may be too large or spurious. The methods differ by over half on the largest moment, which is part of their spread. In r²SCAN two starts ended in different states of the spins, and this is the lowest that we found. In r²SCAN the conductance changes by over half within 0.1 eV of the chemical potential, so a small error in the levels would move it much.", "r²SCAN": 1.83, "PBEsol": 2.06, "RPBE": 1.58}, {"member": "2.94 nm, of Nb26As26", "note": "It has moments in r²SCAN, unlike the bulk in these runs. r²SCAN tends to overestimate a metal's moments, so they may be too large or spurious. The methods differ by over half on the largest moment, which is part of their spread.", "PBEsol": 2.05, "RPBE": 1.57}], "agreement": {"margin": 0.03, "all methods": {"on_each_member's_sign": {"agree": 5, "disagree": 0}, "on_each_pair's_order": {"agree": 4, "disagree": 0, "too_close_to_tell": 6}}, "RPBE against PBEsol": {"on_each_member's_sign": {"agree": 5, "disagree": 0}, "on_each_pair's_order": {"agree": 4, "disagree": 0, "too_close_to_tell": 6}, "mean_difference": -0.488, "mean_absolute_difference_as_percent_of_the_mean_size": 24.5, "mean_absolute_difference_in_changes_between_members_as_percent_of_their_mean_size": 8.4}, "r²SCAN against PBEsol": {"on_each_member's_sign": {"agree": 4, "disagree": 0}, "on_each_pair's_order": {"agree": 3, "disagree": 0, "too_close_to_tell": 3}, "mean_difference": -0.237, "mean_absolute_difference_as_percent_of_the_mean_size": 12.0, "mean_absolute_difference_in_changes_between_members_as_percent_of_their_mean_size": 7.3}}}]}